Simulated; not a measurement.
{"material": "amorphous Al₄₇Si₄₂Ta₁₁ oxynitride with 14% N", "family": "silicate, aluminate and oxynitride glasses", "design": {"Al": 47, "Mg": 0, "Sr": 0, "La": 0, "Y": 0, "Sc": 0, "Ta": 11, "Ti": 0, "nitrogen": 14}, "nominal_atomic_percent": {"Al": 17.4, "Si": 15.55, "Ta": 4.07, "O": 54.16, "N": 8.82}, "method": "One small cell of this glass, which a learned potential quenched from the melt. r²SCAN in the DFT code relaxed the atoms without spin, in a cell whose volume the potential had set, and HSE06 was run on the result. A gap lies between a cell's highest filled and lowest empty levels at Γ, so tail and defect states count. The formation energy is from the elements' crystals and O₂ and N₂ molecules, with no correction. The quench is many orders of magnitude faster than any real melt's, and the glass has no hydrogen or pores, so a deposited film may be denser or lighter. This composition may crystallise, unmix or lose nitrogen when it is really melted.", "check_against_measurements": "None of these values has been checked against measurements.", "atoms_in_the_cell": {"Al": 14, "N": 7, "O": 42, "Si": 12, "Ta": 3}, "shows_crystalline_order": false, "formation_energy_ev_per_atom": -2.677, "r2scan_gap_ev": 3.531, "hse06_gap_ev": 4.627, "relaxation": {"converged": true, "steps": 7, "energy_change_ev": -0.12, "largest_force_left_ev_per_angstrom": 0.052}, "structure_from_the_learned_potential": {"cubic_cell_side_angstrom": 10.084, "positions_angstrom": {"Al": [[0.751, 7.112, 8.223], [4.418, 8.83, 5.442], [2.845, 4.886, 7.808], [4.33, 2.496, 8.996], [1.48, 1.781, 7.712], [1.244, 8.874, 5.599], [8.878, 6.83, 6.534], [4.91, 4.754, 2.907], [2.94, 6.28, 4.842], [8.238, 4.57, 8.227], [3.929, 1.964, 5.973], [4.029, 1.936, 2.08], [2.249, 3.853, 4.271], [1.56, 6.405, 2.169]], "N": [[6.544, 4.599, 3.948], [7.816, 4.114, 6.459], [2.512, 6.635, 8.3], [7.501, 9.714, 2.625], [0.375, 9.683, 4.091], [5.291, 6.738, 8.973], [8.691, 1.436, 5.558]], "O": [[9.905, 9.928, 1.105], [2.372, 2.329, 5.18], [7.63, 1.839, 0.682], [1.692, 5.559, 3.754], [4.689, 8.109, 7.126], [1.914, 5.107, 1.029], [3.326, 0.355, 1.841], [8.356, 2.639, 8.356], [3.6, 8.817, 9.731], [5.758, 1.788, 2.402], [0.647, 3.035, 3.692], [7.4, 7.497, 7.148], [4.302, 0.399, 5.522], [5.866, 1.659, 8.892], [7.171, 7.158, 2.527], [9.054, 4.551, 2.237], [5.116, 8.578, 1.754], [0.316, 7.742, 6.553], [3.337, 2.675, 0.486], [5.709, 8.41, 4.364], [4.438, 4.28, 8.747], [0.773, 0.947, 9.032], [5.209, 4.965, 1.18], [3.284, 1.965, 7.686], [1.786, 3.751, 8.803], [4.25, 6.061, 3.783], [7.033, 4.825, 9.393], [2.509, 7.842, 1.862], [5.211, 3.15, 5.902], [3.639, 3.408, 3.091], [2.773, 8.027, 5.225], [9.985, 7.202, 2.361], [0.306, 2.816, 6.76], [8.751, 6.39, 4.861], [1.304, 0.365, 6.438], [8.298, 0.134, 9.007], [0.138, 8.378, 9.197], [8.672, 1.994, 2.812], [5.672, 5.698, 6.396], [9.487, 5.835, 7.962], [0.66, 2.847, 1.07], [2.72, 4.898, 5.995]], "Si": [[9.858, 9.893, 9.519], [9.771, 3.098, 2.347], [5.511, 5.217, 9.716], [8.714, 2.678, 6.647], [7.282, 1.301, 2.188], [3.573, 8.923, 1.323], [6.296, 4.32, 5.665], [1.914, 3.652, 0.361], [5.926, 6.959, 7.38], [3.832, 7.607, 8.672], [6.26, 8.516, 2.873], [7.443, 1.514, 9.218]], "Ta": [[0.384, 1.409, 4.987], [9.419, 8.991, 2.612], [7.995, 5.69, 3.351]]}}, "structure_relaxed_by_dft": {"cubic_cell_side_angstrom": 10.084, "positions_angstrom": {"Al": [[0.752, 7.112, 8.199], [4.433, 8.846, 5.441], [2.861, 4.903, 7.817], [4.336, 2.494, 8.993], [1.493, 1.77, 7.645], [1.225, 8.864, 5.557], [8.886, 6.731, 6.502], [4.889, 4.771, 2.939], [2.926, 6.287, 4.863], [8.222, 4.595, 8.267], [3.918, 1.963, 5.951], [4.043, 1.936, 2.111], [2.223, 3.851, 4.295], [1.57, 6.412, 2.175]], "N": [[6.537, 4.625, 3.982], [7.81, 4.15, 6.491], [2.518, 6.66, 8.303], [7.521, 9.685, 2.582], [0.339, 9.656, 4.071], [5.29, 6.748, 9.004], [8.641, 1.465, 5.566]], "O": [[9.936, 9.954, 1.065], [2.338, 2.331, 5.199], [7.66, 1.852, 0.701], [1.689, 5.569, 3.766], [4.717, 8.126, 7.143], [1.948, 5.109, 1.046], [3.319, 0.367, 1.864], [8.388, 2.67, 8.377], [3.581, 8.839, 9.737], [5.781, 1.769, 2.425], [0.629, 3.052, 3.687], [7.427, 7.402, 7.157], [4.29, 0.411, 5.465], [5.893, 1.692, 8.907], [7.157, 7.152, 2.517], [9.012, 4.5, 2.203], [5.101, 8.576, 1.761], [0.311, 7.686, 6.506], [3.364, 2.681, 0.495], [5.734, 8.42, 4.378], [4.438, 4.287, 8.763], [0.794, 0.953, 8.983], [5.194, 4.983, 1.215], [3.294, 1.957, 7.675], [1.799, 3.779, 8.815], [4.24, 6.072, 3.816], [7.02, 4.82, 9.43], [2.51, 7.854, 1.877], [5.2, 3.154, 5.895], [3.641, 3.407, 3.118], [2.783, 8.034, 5.248], [9.979, 7.21, 2.322], [0.305, 2.813, 6.737], [8.771, 6.288, 4.821], [1.238, 0.355, 6.397], [8.31, 0.163, 8.988], [0.153, 8.395, 9.152], [8.722, 1.929, 2.828], [5.617, 5.684, 6.437], [9.517, 5.811, 7.98], [0.682, 2.848, 1.071], [2.705, 4.908, 6.011]], "Si": [[9.869, 9.91, 9.477], [9.773, 3.084, 2.332], [5.495, 5.225, 9.746], [8.723, 2.707, 6.66], [7.3, 1.281, 2.189], [3.566, 8.941, 1.334], [6.273, 4.334, 5.702], [1.94, 3.657, 0.363], [5.926, 6.953, 7.405], [3.839, 7.625, 8.691], [6.256, 8.51, 2.873], [7.467, 1.539, 9.234]], "Ta": [[0.312, 1.401, 4.944], [9.437, 8.992, 2.55], [7.968, 5.666, 3.316]]}}, "run_times": ["a learned potential's quench at 7 K/ps in LAMMPS, 4 melts to a run, 4 runs (397 atoms): 3,292 to 3,937 s each on 4 vCPUs (AMD EPYC).", "a learned potential's quench of 6 small cells in LAMMPS (81 atoms): 190 s on 4 vCPUs (AMD EPYC).", "r²SCAN relaxation, 6 runs (78 to 81 atoms): 27 to 150 s each on 16 vCPUs (AMD EPYC, Intel Xeon).", "r²SCAN single point, 6 runs (78 to 81 atoms): 6 to 14 s each on 16 vCPUs (AMD EPYC, Intel Xeon).", "HSE06 single point, 6 runs (78 to 81 atoms): 12 to 31 s each on 16 vCPUs (AMD EPYC, Intel Xeon)."]}